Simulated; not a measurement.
{"formula": "K2GdIrO6", "space_group": "Fm-3m", "property": "Bader charges", "method": {"name": "r²SCAN, with Bader's analysis of the density", "program": "our DFT code", "known_error": "In our tests on over 100 crystals, our DFT code's and VASP's mean charges of an element differed by 0.01 e in the median, and by about 0.3 e at most, in perchlorates, where our DFT code's match a calculation with all the electrons."}, "notes": ["A Bader charge is not an oxidation state: in a salt it's usually smaller, and in an alloy it also counts how the atoms share the space.", "Our own script averages the atoms' charges, and gives any maximum of the density on a bond between two like atoms of a non-metal or metalloid to those atoms.", "Electrons between the atoms, as in an electride, count as an atom's unless the density has a maximum there.", "The values leave out spin–orbit coupling.", "The remaining notes are on the crystal's structure and ground state.", "Without a U, r²SCAN can turn an insulating oxide or halide with moments into a metal.", "The magnetic orders were compared without spin–orbit coupling, which is strong on Ir, and can change which is lowest.", "r²SCAN can give a metal moments that are too large, or that the real one lacks, and can choose the wrong order."], "caution": "The crystal's structure or ground state is in some doubt; see the notes after the results.", "structure": {"cell": {"a": 8.302}, "sites": [["K", "8c", 0.25, 0.25, 0.25], ["Gd", "4a", 0, 0, 0], ["Ir", "4b", 0.5, 0.5, 0.5], ["O", "24e", 0.2721, 0, 0]], "relaxed_in": "r²SCAN", "starting_structure": "a guess, made by putting other elements into another crystal's structure, and relaxing or resizing it with learned potentials"}, "values": {"mean_charges_e": {"K": 0.85, "Gd": 2.17, "Ir": 2.49, "O": -1.06}, "mean_basin_volumes_Å3": {"K": 17.4, "Gd": 14.2, "Ir": 9.9, "O": 14.0}}, "ground_state": {"method": "r²SCAN", "program": "our DFT code", "energy_above_hull_meV_per_atom": 0, "magnetic_order": "ferrimagnetic", "kind_of_order_is_decided_in_this_method": false}, "notes_on_the_results": {"notes": ["The remaining notes are on the crystal's structure and ground state.", "The magnetic order is undecided, since the lowest states are too close to rank with confidence."]}, "run_times": {"this_property": ["Our DFT code, r²SCAN single point with Bader charges (10 atoms, 864 k-points, spin-polarised): 1.9 min on 4 vCPUs (Intel Xeon)."]}}